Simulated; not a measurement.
{"property": "nucleation of a metal on a surface: a small cluster", "metal": "Re", "atoms": 3, "substrate": "hydroxylated monoclinic HfO₂(-111), with 2.3 terminal OH and 2.3 bridging OH per nm²", "series": ["Re clusters on hydroxylated monoclinic HfO₂(-111), with 2.3 terminal OH and 2.3 bridging OH per nm², by the number of atoms", "Clusters of 3 atoms on hydroxylated monoclinic HfO₂(-111), with 2.3 terminal OH and 2.3 bridging OH per nm², by the metal", "Clusters of 3 Re atoms, by the substrate"], "slab": "The slab was cut from the bulk crystal, with 3 trilayers, of which the lowest is held. Water was split on it, at places that were sought with the learned potential PET-MAD and ranked in r²SCAN+rVV10. Its back has the same ending, which is held too. Its cell has 126 atoms. A terminal OH can lean over to bridge two Hf at almost no change of energy, so an adsorbate can move it. On the like face of ZrO₂ every OH is bridging.", "method": "Plane-wave PAW DFT, with a dipole correction, a 2×2 k-mesh and 0.03 eV of Gaussian smearing, from which the energies are extrapolated to none. r²SCAN+rVV10 (cutoff 570 eV) chose the structures. PBEsol (510 eV) and rev-vdW-DF2 (510 eV) relaxed those again wherever they give a value, with no wider search. All are on r²SCAN+rVV10's lattice. In the DFT code each final energy had a search for lower electronic states with collinear spins, which doesn't try every magnetic order. There is no spin–orbit, zero-point or thermal term, and no vibrations were calculated. The free atom is in each method's lowest state, which needn't be the real atom's.", "search": "The learned potentials PET-MAD-S v1.6.0 and PET-OMat-S v1.0.0 (with D3) and a third one relaxed 530 random, grown and altered starts, and any that split or came within 4.3 Å of its periodic image was dropped. r²SCAN+rVV10 at 450 eV on a 1×1 k-mesh shifted off Γ began to relax 8 of their low structures, and went on with 4, of which 2 had the full settings. A potential also chose some of the relaxations' steps, but every structure here ends on DFT's own forces (at most 0.06 eV/Å, or 0.08 in the other relaxed methods).", "definitions": "On the learned potentials most of this metal's clusters break bonds of this surface, so flat and heaped ones aren't compared. The energies are of the lowest structure that was met by relaxing clusters onto the surface, and include any reaction, so the binding against free atoms is only a lower bound. A positive binding is a gain.", "known_errors": "This method missed our own marks against measurements. In r²SCAN+rVV10, dimers' binding on metals had a median error of 47% (0.09 eV; always guessing the measured median gives 34%), too strong in 6 of 14, with the right sign in 10 of 11 changes over 0.1 eV. Lone atoms' binding, nearly all on metals, had a median error of 26% (0.53 eV; always guessing the measured median gives 15%), too strong in 21 of 26, with the right sign in 48 of 62 changes over 0.1 eV. Whether the flat cluster of six is the lower gave the observed wetting in 50 of 59 pairs, and wrongly said 'wets' in 9 and 'does not wet' in 0, while guessing that metals alone are wetted gets 50. No nitride, silica or passivated face was among these. A search of twice the effort from another seed, on 5 random pairs of this sort, ended over 0.1 eV lower for 3 of 10 structures and as much higher for 1 (by at most 0.6 eV, or 4% of that one's binding against free atoms).", "doubts": ["Some of these results are doubtful; see the notes after them."], "energies_eV": {"energy per atom over the bulk metal": {"r²SCAN+rVV10": 3.37, "PBEsol": 3.44, "rev-vdW-DF2": 3.26}, "binding per atom, against free atoms": {"r²SCAN+rVV10": 4.59, "PBEsol": 5.34, "rev-vdW-DF2": 4.82}}, "structures_in_r²SCAN+rVV10": {"surface_cell_ang": [[11.87, 0.0], [-4.94, 11.03]], "lowest": {"shape": "planar", "distances_between_neighbours_ang": [2.24, 2.35, 2.5], "each_atom's_nearest_in_the_slab_ang": ["O 1.93", "H 1.67, O 2.00, O 2.15", "O 2.16"], "heights_over_the_clean_slab's_highest_atom_but_H_ang": [0.19, 0.7, 0.71], "slab_bonds_parted": {"Hf–O": 1, "H–O": 1}, "largest_move_of_a_slab_atom_but_H_ang": 1.85, "bader_charge_e": 1.11, "atoms'_Hirshfeld_moments_muB": [0.1, 0.8, -0.1], "moment_of_the_cell_muB": 1.0, "highest_filled_and_lowest_empty_level_on_the_mesh_from_the_vacuum_eV": [-4.64, -3.41], "binding_within_the_cluster_lifted_off_and_frozen_eV": 6.43, "binding_of_that_frozen_cluster_to_the_slab_eV": 7.34, "distance_to_its_periodic_image_ang": 9.8, "atoms_from_its_middle_ang": ["Re -0.86 -1.02 -0.34", "Re -0.37 1.38 0.17", "Re 1.22 -0.36 0.17"], "nearest_slab_atoms_ang": ["H -0.74 1.39 1.80", "O -1.50 -2.73 -0.96", "O -2.13 2.02 -0.53", "O 0.12 2.39 -1.67", "O 3.21 -0.98 -0.42", "H -3.01 0.61 -0.79", "Hf 0.61 0.34 -2.44", "H 3.98 -0.86 0.14", "O -3.47 -0.21 -1.15", "Hf -2.51 -1.24 -2.81", "O 1.60 -1.55 -2.56", "Hf 0.36 -3.17 -2.08", "O 2.58 0.91 -2.48", "Hf -2.01 2.68 -2.42", "O -1.48 0.74 -3.18"]}}, "lone_adatom": {"in_r²SCAN+rVV10": {"each_atom's_nearest_in_the_slab_ang": ["O 1.90, O 2.16, O 2.18"], "heights_over_the_clean_slab's_highest_atom_but_H_ang": [-0.26], "slab_bonds_parted": {"Hf–O": 1, "H–O": 1}, "largest_move_of_a_slab_atom_but_H_ang": 1.7, "bader_charge_e": 0.4, "atoms'_Hirshfeld_moments_muB": [0.9], "moment_of_the_cell_muB": 1.0, "highest_filled_and_lowest_empty_level_on_the_mesh_from_the_vacuum_eV": [-3.47, -2.05]}}, "free_atom's_unpaired_electrons": {"r²SCAN+rVV10": 5.0, "PBEsol": 5.0, "rev-vdW-DF2": 5.0, "HSE06+D3(BJ)": 5.0}, "bulk_metal_cohesive_energy_eV": {"r²SCAN+rVV10": 7.96, "PBEsol": 8.79, "rev-vdW-DF2": 8.08}, "clean_slab_in_r²SCAN+rVV10": {"band_edges_from_the_vacuum_on_a_2x2_mesh_through_Gamma_eV": [-7.01, -2.15]}, "other_runs": "Those of the lone adatom, the clean slab and the other references are in this pair's record of two atoms, and each smaller cluster's in its own.", "notes_on_the_results": {"doubts": ["Under the lone adatom, a slab atom over 4.5 Å away moved by 1.8 Å, so its energy may include a change of the surface itself.", "Where a surface reacts, a wider search often finds a lower lone adatom, and this one has had none. So no binding of a lone adatom, or against one, is given.", "On the learned potentials, bonds of the slab parted under 58% of the clusters of four that were let down on it. Such structures are many, so a lower one may well have been missed, for the lone adatom too.", "The program questioned the state or energy of the lone adatom in HSE06+D3(BJ) (dispersion_reference_change) and the lowest cluster of 2 in HSE06+D3(BJ) (dispersion_reference_change)."]}, "run_times": ["relaxations with a learned potential, and not DFT, 2 runs (129 atoms): 19 to 26 s each on one shared H100.", "search for a cluster's structures on the learned potential PET-MAD-S v1.6.0 (129 atoms): 2,363 s on 8 vCPUs (AMD EPYC).", "search for a cluster's structures on the learned potential PET-OMat-S v1.0.0 (129 atoms): 1,346 s on 8 vCPUs (Intel Xeon).", "r²SCAN+rVV10 points of a first look at a cluster, in the DFT code, 3 runs (129 atoms): 21 to 29 s each on one H100.", "r²SCAN+rVV10 points of a first look at a cluster (first steps chosen on PET-MAD-S v1.6.0, corrected to them), in the DFT code, 2 runs (129 atoms): 36 s each on one H100.", "r²SCAN+rVV10 points of a first look at a cluster (first steps chosen on PET-OMat-S v1.0.0, corrected to them), in the DFT code, 3 runs (129 atoms): 32 to 45 s each on one H100.", "r²SCAN+rVV10 points that relax a cluster, in the DFT code, 3 runs (129 atoms): 15 to 27 s each on one H100.", "r²SCAN+rVV10 points that relax a cluster (first steps chosen on PET-OMat-S v1.0.0, corrected to them), in the DFT code (129 atoms): 42 s on one H100.", "r²SCAN+rVV10 points that relax a cluster, with the search for lower states, in the DFT code, 2 runs (129 atoms): 57 to 67 s each on one H100.", "PBEsol points that relax a cluster, with the search for lower states, in the DFT code (129 atoms): 46 s on one H100.", "rev-vdW-DF2 points that relax a cluster, with the search for lower states, in the DFT code (129 atoms): 47 s on one H100.", "r²SCAN+rVV10 single points of a cluster lifted off its slab, with the search for lower states, in the DFT code (3 atoms): 20 s on one H100."]}